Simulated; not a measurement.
{"formula": "CoNb2S4", "space_group": "Pnnm", "property": "orbital make-up of the electronic states", "method": {"name": "r²SCAN, with Löwdin's projections of the states", "program": "our DFT code", "known_error": "In our tests on 61 crystals, our DFT code and VASP agreed within 0.05 eV on a centre and 1 point on a share nine times in ten, but another choice of orbitals often changes a share by 10 to 60% of itself, and typically moves a centre by 0.1 eV, or by 0.3 for an early metal's d and 0.7 for a metal's p."}, "notes": ["Our DFT code projects the states on free atoms' orbitals, made orthogonal by Löwdin's method, and our own script averages over energy, so counts and shares are approximate.", "A shell's centre is the mean energy of the middle 80% of its filled states, over all its element's atoms, and its marks are the means around their 10% and 90% points. Its count includes its share of the bonds, so a formally empty shell has one too.", "Energies are from the Fermi level, and states are counted down to −12 eV, or −17 for Nb 4d and S 3p. A shell may have gaps between its marks, so its centre is a mean and needn't be a level. Weight in a distant band can pull a mark far out, and the centre too.", "Densities of states are of both spins, and are converged to about 5%, except beside narrow peaks and in dips. Those at the Fermi level are averaged over about 0.1 eV, so beside a steep edge they take in its tail.", "The rest of the states lies in shells that aren't named, such as most elements' outer s, or in no orbital, as between the atoms. Most metals' empty p shells aren't projected on, so their neighbours' counts and shares take in part of that weight.", "The remaining notes are on the crystal's structure and ground state.", "r²SCAN can give a metal moments that are too large, or that the real one lacks, and can choose the wrong order."], "caution": "The crystal's structure or ground state is in some doubt; see the notes after the results.", "structure": {"cell": {"a": 5.809, "b": 11.946, "c": 3.368}, "sites": [["Co", "2a", 0, 0, 0], ["Nb", "4g", 0.0052, 0.2517, 0], ["S", "4g", 0.3289, 0.6195, 0], ["S", "4g", 0.3283, 0.8804, 0]], "relaxed_in": "r²SCAN", "starting_structure": "a guess, made by putting other elements into another crystal's structure, and relaxing or resizing it with learned potentials"}, "values": {"filled_shells": {"Co 3d": {"electrons_per_atom": 7.6, "centre_eV": -2.57, "lower_mark_eV": -5.3, "upper_mark_eV": -1.1}, "Nb 4d": {"electrons_per_atom": 4.2, "centre_eV": -3.45, "lower_mark_eV": null, "upper_mark_eV": -0.7}, "S 3p": {"electrons_per_atom": 4.5, "centre_eV": -4.48, "lower_mark_eV": -6.6, "upper_mark_eV": -2.1}}, "states_at_the_fermi_level_per_eV_per_atom": 0.19, "mean_states_per_eV_per_atom_in_ranges_from_the_fermi_level": {"−1.5 to 0 eV": 0.58, "−0.3 to 0 eV": 0.16, "0 to 0.3 eV": 0.29, "0 to 1.5 eV": 0.27}, "shares_at_the_fermi_level_percent": {"Co 3d": 46, "Nb 4d": 32, "S 3p": 17, "the rest": 5}, "states_at_the_fermi_level_per_eV_per_atom_of_its_element": {"Co 3d": 0.61, "Nb 4d": 0.21, "S 3p": 0.056}}, "ground_state": {"method": "r²SCAN", "program": "our DFT code", "energy_above_hull_meV_per_atom": 0, "magnetic_order": "antiferromagnetic"}, "notes_on_the_results": {"notes": ["Part of Nb 4d lies far down, among the s bands, which pull its lower mark down to −9.5 eV, so that isn't given as a value.", "Within 1.5 eV of the Fermi level the density of states, per eV and atom and averaged over about 0.1 eV, is highest (1.43) at −1.30 eV. It stays above half of that from −1.43 to −1.02 eV. Within 1.5 eV of the Fermi level it is lowest (0.027) at +0.75 eV.", "The remaining notes are on the crystal's structure and ground state.", "The ground state's bands, in r²SCAN, touch or overlap only slightly, and that functional can close a real gap."]}, "run_times": {"this_property": ["Our DFT code, r²SCAN single point with density of states (28 atoms, 108 k-points, 720-point k-mesh for the density of states, spin-polarised): 4.5 min on 16 vCPUs (AMD EPYC)."]}}